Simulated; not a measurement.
{"reaction": "RhCl(PF3)2 + CH3OH → Rh(CH3O)(PF3)2 + HCl", "what": "Protolysis in the gas: the CH3O of CH3OH takes the place of Cl on Rh, and that leaves with its H.", "about": "One reaction of two uncharged molecules in the gas. The first is a precursor for atomic layer or chemical vapour deposition, a fragment of one or the product of its earlier exchanges, and the other a co-reactant, etchant, by-product or radical that it may meet. Such reactions run where doses overlap, and are only analogues of those on a surface. The reaction was listed by rule, so the same pair may react faster in another way, and its molecules may never have been made. Each is taken as a monomer, though some, such as BH3 and many of Al's, dimerise. Formulas show which atoms are joined, and no multiple bonds.", "method": {"program": "PySCF 2.15.1, in Gaussian basis sets with density fitting. Elements beyond Kr have scalar-relativistic core potentials, and lighter ones no relativity.", "search": "The learned potential OrbMol-v2 searched each molecule's shapes, conformers and spins. It sought the path from random guesses with the bonds half made, and by drawing the free molecules together, and followed each saddle down on both sides. Isomers of one complex are taken to interconvert freely.", "structures": "The lowest few forms of each molecule and the lowest path's saddles were relaxed in ωB97X-D3(BJ), in def2-TZVP with def2-SVP on C and H. So were that path's intermediates, and the reactants' complex and the deepest one where the potential binds them by over 34 kJ/mol, in one whole spin. That functional also gave the harmonic vibrations (by finite differences), the dipoles, the Mayer bond orders and the Hirshfeld charges, whose free atoms are spherical, spin-restricted Hartree–Fock ones.", "energies": "Single points on those structures in def2-TZVPD, with no counterpoise correction. ωB97M-V is the main method, and each molecule has the spin that is lowest in it. Open shells are unrestricted, and so is a singlet saddle, pair's complex or molecule with a partly filled d shell, where ωB97X-D3(BJ) finds that lower. Those states were tested for stability only in that functional, from which the others start. The d⁰ molecules of Cr, Ru and Os were tested too, unless a doubt says otherwise, but are taken as open shells only where all four functionals prefer that by 8 kJ/mol or more, since exact exchange favours it. Other singlet molecules are restricted and untested. r²SCAN has no exact exchange, and usually puts barriers too low. Spin–orbit coupling is left out, but for the levels of free O, OH and halogen atoms, which are from separate first-order PBE0 runs in our DFT code.", "CCSD(T)": "On restricted Hartree–Fock orbitals with a frozen core, in def2-TZVPP, plus MP2's change on going to def2-QZVPP. It isn't extrapolated to a complete basis. Transition metals' outer s and p shells, and the d shells of Ga to Br and In to I, are correlated in these valence bases with no counterpoise correction, which overbinds their saddles and complexes (by up to 26 kJ/mol, or 39%, in a few tests in MP2).", "thermal_terms": "Ideal gases at 1 bar, of rigid rotors with unscaled harmonic vibrations, each in one conformer. The entropy of modes under about 100 cm⁻¹ is damped by Grimme's formula. All the methods share these terms.", "rates": "Transition-state theory from the free reactants over each saddle, with Eckart's tunnelling. That is in series with their meeting, as hard spheres 5 Å across, and with the products' parting, by detailed balance with such a meeting (or for a single product, with its falling apart at kT/h). They're forward rates, in the limit of high pressure, with any complex in a steady state. An error of 10 kJ/mol changes one eightfold at 300 °C. The shared entropies' error can be tenfold too, and isn't in the spread."}, "known_errors": ["Against measurements on small molecules, ωB97M-V missed three of our five marks. Its reaction enthalpies are off by 7 kJ/mol on average (8%) in 27 cases with no transition metal, which passed, and by 20 (24%) in 14 with one, which missed. Its 16 rates of abstraction are off threefold on average, which passed. Its 12 other rates are off twentyfold, and their changes between like cases by 106%, which missed. The worst are its only two of transition metals: Ti(NMe2)4 with NH3 is ten million times too slow, for no known reason, and Fe(CO)4 with H2, which changes spin, 20,000 times too fast. Its 20 activation energies are off by 7 kJ/mol (42%), which missed. In that order CCSD(T), which lacks that Ti case, is off by 6%, 16%, elevenfold, eightfold and 21%. Four more cases have no calculated rate. Nearly all the rates are of silanes and germanes, and none is of Mo, W, Ru, Rh or Ir, nor of an exchange between centres, a silylation, an addition to an oxo or a transfer of O.", "In 47 random cases with a rate, most of them small, a separate search from other random starts gave one over ten times higher in 1 (2%), by 300,000 times, and over ten times lower in 2.", "DFT refines only the potential's lowest saddle for a stage, unless that fails. "], "molecules": {"RhCl(PF3)2": {"spin": "singlet", "reacting_bonds": ["Rh–Cl 2.26 Å, order 0.86"], "charges_e": ["Rh +0.13"], "dipole_D": 2.99, "symmetry_number": 1}, "CH3OH": {"spin": "singlet", "reacting_bonds": ["H–O 0.96 Å, order 0.98"], "dipole_D": 1.78, "symmetry_number": 1}, "Rh(CH3O)(PF3)2": {"spin": "singlet", "reacting_bonds": ["Rh–O 1.98 Å, order 0.64"], "charges_e": ["Rh +0.11"], "dipole_D": 2.08, "symmetry_number": 1}, "HCl": {"spin": "singlet", "reacting_bonds": ["H–Cl 1.28 Å, order 0.99"], "dipole_D": 1.26, "symmetry_number": 1}}, "reaction_enthalpy_at_298_K_kJ_mol": {"ωB97M-V": 63.0, "PW6B95-D3(BJ)": 62.9, "PBE0-D3(BJ)": 62.5, "r²SCAN-D4": 51.9, "CCSD(T)": 56.3, "range": "11.1 kJ/mol, 19% of their mean size", "signs": "agree"}, "of_which_zero_point_kJ_mol": -14.2, "reaction_entropy_at_298_K_J_mol_K": -31.8, "ωB97M-V_reaction_free_energy_at_1_bar_kJ_mol": {"100 °C": 74.8, "200 °C": 77.8, "300 °C": 80.5, "400 °C": 83.2}, "paths": [{"whole_spin": "singlet", "tries": 64, "path": "The lowest found. A lower one may exist.", "stages": [{"no_barrier": "On the potential the free products can fall together into the reactants' complex with no barrier. ωB97X-D3(BJ) single points at 22 places on that approach, from +3 to -208 kJ/mol over those molecules in their lowest spins, show none over 4 kJ/mol, though one between two of them wouldn't show, and that functional and basis tend to bind more than ωB97M-V does."}], "lowest_complexes_found": [{"what": "the reactants' complex", "enthalpy_over_the_free_reactants_at_298_K_kJ_mol": {"ωB97M-V": -114.3, "PW6B95-D3(BJ)": -106.4, "PBE0-D3(BJ)": -108.2, "r²SCAN-D4": -114.3, "range": "7.9 kJ/mol, 7% of their mean size", "signs": "agree"}, "entropy_at_298_K_J_mol_K": -165.4, "parting": ["Rh–Cl 2.32 Å, order 0.73", "H–O 0.98 Å, order 0.91"], "forming": ["Rh–O 2.16 Å, order 0.33", "H–Cl 2.36 Å, order 0.08"], "charge_on_the_first_reactants_atoms_e": -0.17}]}], "rates": {"no_saddle": "The methods enter only by the reaction's free energy, so their agreement says nothing of the rate's error.", "°C": [100, 200, 300, 400], "log10_rate_constant_cm3_per_molecule_and_s": {"ωB97M-V": [-19.9, -17.9, -16.7, -15.7], "PW6B95-D3(BJ)": [-19.9, -17.9, -16.7, -15.7], "PBE0-D3(BJ)": [-19.8, -17.9, -16.6, -15.7], "r²SCAN-D4": [-18.3, -16.7, -15.7, -14.9], "CCSD(T)": [-18.9, -17.2, -16.1, -15.2], "range": [1.6, 1.2, 1.0, 0.8]}, "ωB97M-V_log10_chance_per_collision": [-10.5, -8.6, -7.4, -6.5], "ωB97M-V_limited_at_300_°C_by": "the products' parting, so this is only a ceiling, and the need to line up can make the real rate far lower"}, "run_times": ["search over shapes, conformers and spins, with the learned potential OrbMol-v2, 4 runs (2 to 14 atoms): 10 to 43 s each on 4 vCPUs (AMD EPYC, Intel Xeon).", "ωB97X-D3(BJ) relaxations and vibrations, and single points in four functionals, in PySCF, 2 runs (10 to 14 atoms): 1,721 to 1,746 s each on 16 vCPUs (AMD EPYC).", "ωB97X-D3(BJ) relaxations and vibrations, and single points in four functionals, in PySCF, 2 runs (2 to 6 atoms): 8 to 31 s each on 4 vCPUs (AMD EPYC).", "search for a reaction's path, with the learned potential OrbMol-v2 (16 atoms): 202 s on 16 vCPUs (Intel Xeon).", "ωB97X-D3(BJ) single points along a path, in PySCF (16 atoms): 1,428 s on 16 vCPUs (AMD EPYC).", "ωB97X-D3(BJ) relaxation of a complex, its vibrations, and single points in four functionals, in PySCF (16 atoms): 1,821 s on 16 vCPUs (AMD EPYC).", "CCSD(T) in a triple-zeta basis, and MP2 in that and a quadruple-zeta one, in PySCF, 2 runs (10 to 14 atoms): 4,893 to 9,485 s each on 32 vCPUs (AMD EPYC, Intel Xeon).", "CCSD(T) in a triple-zeta basis, and MP2 in that and a quadruple-zeta one, in PySCF, 2 runs (2 to 6 atoms): 4 to 21 s each on 4 vCPUs (AMD EPYC)."]}